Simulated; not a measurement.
{"property": "energy of slip along a plane", "host": "Ag", "host_structure": "fcc", "slip": "slip by 1/2[1 -1 0] on (1 1 1)", "series": ["The slip by 1/2[1 -1 0] on (1 1 1) in fcc crystals", "Slip in fcc Ag"], "definition": "It's the generalised stacking-fault energy: the excess over the perfect crystal, for each unit of area, as the crystal above a plane slips on that below. Its highest value is the unstable fault energy, and isn't a dislocation's Peierls barrier. On the straight path the atoms and the cell relax only along the normal. Its second half mirrors its first. On the free path they also relax sideways, at right angles to the vector. No atom relaxes along the vector, and the plane keeps its smallest cell, so a lower route may exist.", "method": "r²SCAN, with plane waves and PAW, in a leaning periodic cell of 9 atoms with no vacuum, and one slip plane in its 21 Å. The learned potential PET-MAD mapped 121 shifts, up to 1.0 Å to either side of the straight path. Its lowest route gave the free path's starts. The plane waves faded out smoothly about a cutoff of 420 eV, with Gaussian smearing of 0.2 eV, and energies are taken to zero width. It was relaxed on 16×16×2 (generalised) k-points, and its energy is on 30×30×4 (generalised). The DFT code's search for lower electronic states ran on each final structure, and included magnetic ones. PBEsol, RPBE and LDA repeated the highest points as single points on r²SCAN's structures, at 330, 330 and 330 eV. The structures were scaled by 0.988 for PBEsol, 1.026 for RPBE and 0.975 for LDA, which brings the pure host to that functional's own volume. There is no spin–orbit coupling, and no vibration or temperature. Neighbours are listed out to 3.54 Å, or to 1.22 times the nearest one's distance if that is more.", "known_errors": "The energy of slip hasn't been checked against measurements. Cells half as long again moved six curves' tops by 0.3% on average. A search on a wider grid, with about four times the points, found no lower unbroken path for any of 20 curves drawn at random.", "geometry_r2SCAN": {"vector_in_the_printed_cells_ang": [1.451, -2.514, 0.0], "its_length_ang": 2.903, "gap_between_the_atomic_planes_ang": 2.37}, "straight_path": {"highest_energy_mJ_per_m2": {"r2SCAN": 308, "PBEsol": 367, "RPBE": 252, "LDA": 396}, "agreement": "The methods agree on the sign. They span 144, or 44% of their mean size.", "its_share_of_the_vector": 0.5, "steepest_slope_r2SCAN_GPa": 3.43, "curve_r2SCAN": {"share_of_the_vector": [0.1, 0.2, 0.3, 0.4, 0.5], "energy_mJ_per_m2": [42.5, 136, 228, 288, 308], "restoring_stress_GPa": [2.73, 3.41, 2.65, 1.36, 0.0], "expansion_along_the_normal_ang": [0.03, 0.1, 0.17, 0.22, 0.23], "shortest_distance_across_the_plane_ang": ["Ag–Ag 2.79", "Ag–Ag 2.75", "Ag–Ag 2.73", "Ag–Ag 2.73", "Ag–Ag 2.73"]}, "at_the_highest_point_r2SCAN": {"on_the_coarser_mesh_mJ_per_m2": 314, "nearest_inequivalent_atoms": [{"element": "Ag", "height_ang": -3.67, "neighbours_ang": "12 Ag at 2.903", "bader_charge_e": 0.0}, {"element": "Ag", "height_ang": -1.3, "neighbours_ang": "1 Ag at 2.731, 9 Ag at 2.903, 2 Ag at 3.416", "bader_charge_e": 0.0}], "cell_ang": [[2.903, 0.0, 0.0], [1.451, 2.514, 0.0], [-0.726, 1.257, 21.56]], "atoms_ang": ["Ag 1.451 0.838 1.148", "Ag 2.903 1.676 3.518", "Ag 1.451 2.514 5.887", "Ag 1.451 0.838 8.258", "Ag 2.177 2.933 10.858", "Ag 2.177 1.257 13.229", "Ag 0.726 2.095 15.598", "Ag 2.177 2.933 17.968", "Ag 2.177 1.257 20.338"]}}, "free_path": {"highest_energy_mJ_per_m2": {"r2SCAN": 103, "PBEsol": 121, "RPBE": 83.8, "LDA": 131}, "agreement": "The methods agree on the sign. They span 47.2, or 43% of their mean size.", "its_share_of_the_vector": 0.26, "curve_r2SCAN": {"share_of_the_vector": [0.1, 0.2, 0.26, 0.3, 0.4, 0.5, 0.6, 0.7, 0.8, 0.9], "energy_mJ_per_m2": [38.0, 92.5, 103, 97.9, 52.9, 19.9, 52.9, 97.9, 92.5, 38.0], "restoring_stress_GPa": [2.14, 1.19, -0.09, -0.92, -1.94, 0.0, 1.94, 0.92, -1.19, -2.14], "expansion_along_the_normal_ang": [0.03, 0.06, 0.07, 0.07, 0.04, 0.02, 0.04, 0.07, 0.06, 0.03], "move_to_the_side_ang": [-0.1, -0.33, -0.49, -0.6, -0.81, -0.89, -0.81, -0.6, -0.33, -0.1], "shortest_distance_across_the_plane_ang": ["Ag–Ag 2.82", "Ag–Ag 2.82", "Ag–Ag 2.84", "Ag–Ag 2.83", "Ag–Ag 2.83", "Ag–Ag 2.91", "Ag–Ag 2.83", "Ag–Ag 2.83", "Ag–Ag 2.82", "Ag–Ag 2.82"]}, "at_the_highest_point_r2SCAN": {"on_the_coarser_mesh_mJ_per_m2": 102, "nearest_inequivalent_atoms": [{"element": "Ag", "height_ang": -3.59, "neighbours_ang": "2 Ag at 2.898, 10 Ag at 2.904", "bader_charge_e": 0.0}, {"element": "Ag", "height_ang": -1.22, "neighbours_ang": "1 Ag at 2.837, 1 Ag at 2.843, 1 Ag at 2.897, 8 Ag at 2.904, 1 Ag at 3.478, 1 Ag at 3.530", "bader_charge_e": 0.0}, {"element": "Ag", "height_ang": 1.22, "neighbours_ang": "1 Ag at 2.837, 1 Ag at 2.843, 1 Ag at 2.896, 8 Ag at 2.904, 1 Ag at 3.478, 1 Ag at 3.530", "bader_charge_e": 0.0}, {"element": "Ag", "height_ang": 3.59, "neighbours_ang": "2 Ag at 2.898, 10 Ag at 2.904", "bader_charge_e": 0.0}], "cell_ang": [[2.903, 0.0, 0.0], [1.451, 2.514, 0.0], [-0.05, -0.9, 21.403]], "atoms_ang": ["Ag 1.437 0.829 1.139", "Ag 2.884 1.665 3.509", "Ag 2.880 -0.013 5.879", "Ag 1.418 0.819 8.251", "Ag 2.864 0.782 10.692", "Ag 1.403 1.614 13.062", "Ag 1.400 -0.063 15.431", "Ag 2.848 0.773 17.802", "Ag 1.391 1.608 20.172"]}}, "perfect_crystal_r2SCAN": {"space_group": "Fm-3m (225)", "unstrained_cell_to_which_the_indices_refer": {"a_ang": 4.105, "b_ang": 4.105, "c_ang": 4.105, "alpha": 90.0, "beta": 90.0, "gamma": 90.0}, "bulk_modulus_at_fixed_shape_and_sites_GPa": 103, "atoms": [{"element": "Ag", "neighbours_ang": "12 Ag at 2.903", "bader_charge_e": 0.0}]}, "run_times": ["r²SCAN relaxation of the perfect crystal, in the DFT code (1 atoms): 11 s on 8 vCPUs (AMD EPYC).", "a search of paths of slip on the learned potential PET-MAD (5 atoms): 22 s on 16 vCPUs (AMD EPYC).", "r²SCAN single points of the perfect crystal, in the DFT code (9 atoms): 75 s on 8 vCPUs (AMD EPYC).", "r²SCAN relaxations and single points along a slip, in the DFT code, 2 runs (9 atoms): 403 to 1,273 s each on 16 vCPUs (Intel Xeon 6975P-C).", "r²SCAN relaxations and single points along a slip, in the DFT code, in which at least one calculation stopped for want of memory, 2 runs (9 atoms): 619 to 5,523 s each on 16 vCPUs (Intel Xeon 6975P-C).", "PBEsol search for the perfect crystal's volume, in the DFT code (1 atoms): 5 s on 8 vCPUs (AMD EPYC).", "PBEsol single points on r²SCAN's structures, in the DFT code (9 atoms): 380 s on 16 vCPUs (Intel Xeon).", "RPBE search for the perfect crystal's volume, in the DFT code (1 atoms): 6 s on 8 vCPUs (AMD EPYC).", "RPBE single points on r²SCAN's structures, in the DFT code (9 atoms): 567 s on 16 vCPUs (Intel Xeon).", "LDA search for the perfect crystal's volume, in the DFT code (1 atoms): 4 s on 8 vCPUs (AMD EPYC).", "LDA single points on r²SCAN's structures, in the DFT code (9 atoms): 210 s on 16 vCPUs (Intel Xeon)."]}